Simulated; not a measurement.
{"formula": "YBO2Te", "space_group": "Cmc2_1", "property": "dielectric response", "method": {"name": "r²SCAN perturbation theory, at 0 K", "program": "dft", "known_error": "In our tests against measurements, in r²SCAN, electronic permittivities of main-group and closed-shell compounds were typically 4% too high (65 crystals), and static ones under 20 were 4% off (85, mostly measured at room temperature)."}, "notes": ["The indices and the reflectance, at normal incidence, hold well below the gap and above the vibrations, and the polarisability is by Clausius and Mossotti's relation. A single permittivity is a mean over directions, and the single index and the reflectance follow from the mean electronic permittivity. The principal indices are listed lowest first, and the birefringence is their spread.", "Tensors have x along a and y in the plane of a and b, and a Born tensor is that of the atom at its site's listed position, with a row for each direction of the field. An element's sites are numbered in the structure's order.", "The listed frequencies are harmonic, at Γ and transverse, with each degenerate set given once. Stability away from Γ wasn't calculated.", "The static permittivity is for a cell that keeps its shape, so it leaves out any part from a piezoelectric strain.", "The values leave out spin–orbit coupling.", "The remaining notes are on the crystal's structure and ground state.", "The gap in r²SCAN is typically 20 to 30% too narrow, by our tests."], "caution": "Some of these results are doubtful; see the notes after them.", "values": {"static_permittivity": 10.0, "electronic_permittivity": 4.62, "ionic_permittivity": 5.39, "refractive_index": 2.15, "principal_refractive_indices": [1.884, 2.112, 2.417], "birefringence": 0.534, "reflectance_below_the_gap": 0.133, "electronic_polarisability_Å3_per_formula_unit": 13.9, "static_permittivity_tensor": [[14.0, 0, 0], [0, 6.15, 0], [0, 0, 9.88]], "electronic_permittivity_tensor": [[5.84, 0, 0], [0, 3.55, 0], [0, 0, 4.46]], "born_charges_e": [{"site": "Y", "mean": 3.77, "tensor": [[4.81, 0, 0], [0, 2.75, 0.05], [0, -0.05, 3.74]]}, {"site": "B", "mean": 2.58, "tensor": [[0.83, 0, 0], [0, 4.16, 0.01], [0, -0.2, 2.74]]}, {"site": "O1", "mean": -1.98, "tensor": [[-0.69, 0, 0], [0, -2.94, -0.85], [0, -0.63, -2.32]]}, {"site": "O2", "mean": -2.25, "tensor": [[-1.25, 0, 0], [0, -2.97, -0.48], [0, -0.33, -2.54]]}, {"site": "Te", "mean": -2.11, "tensor": [[-3.69, 0, 0], [0, -1.0, 0.01], [0, 0, -1.63]]}], "infrared_active_frequencies_cm-1": [67, 89, 89, 92, 129, 138, 155, 182, 184, 211, 250, 358, 440, 684, 690, 728, 753, 1112, 1216, 1236, 1452, 1484], "permittivity_that_each_adds": [0.0, 0.85, 0.25, 0.03, 0.02, 0.17, 2.02, 0.4, 0.01, 0.59, 0.48, 0.14, 0.0, 0.05, 0.05, 0.0, 0.02, 0.0, 0.11, 0.0, 0.19, 0.0], "other_optical_frequencies_cm-1": [71, 158, 165, 178, 632], "highest_polar_longitudinal_frequency_cm-1": 1566}, "structure": {"cell": {"a": 6.101, "b": 16.483, "c": 4.229}, "sites": [["Y", "4a", 0, 0.1783, 0], ["B", "4a", 0, 0.0403, 0.4151], ["O", "4a", 0, 0.0308, 0.0871], ["O", "4a", 0, 0.1164, 0.5153], ["Te", "4a", 0, 0.3227, 0.5057]], "relaxed_in": "r²SCAN", "starting_structure": "a guess, made by putting other elements into another crystal's structure, and relaxing or resizing it with learned potentials"}, "ground_state": {"method": "r²SCAN", "program": "dft", "energy_above_hull_meV_per_atom": 0, "magnetic_order": "none"}, "notes_on_the_results": {"notes": ["The k-mesh may be coarse for the vibrations. It wasn't refined further, since a small error in their forces would change the static permittivity by under 4%.", "Of the 5.39 that the ions add to the mean permittivity, 2.02 comes from the vibration at 155 cm⁻¹ (kinetic energy 53% Y and 45% Te), 0.85 from that at 89 cm⁻¹ (54% Te, 32% Y and 11% O) and 0.59 from that at 211 cm⁻¹ (48% O, 33% Y and 20% B). The polar vibrations' mean frequency, weighted by what each adds and taken over inverse squares, is 141 cm⁻¹.", "The lowest optical vibration's kinetic energy is 95% Te, and the highest one's 71% B and 29% O."]}, "run_times": {"this_property": ["r²SCAN DFPT Γ-point phonons, permittivity and Born charges with their ground state (10 atoms, 80 k-points, further k-points of its own for the field's response): 40 s on 16 vCPUs (AMD EPYC)."]}}